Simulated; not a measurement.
{"formula": "Tc2O3Cl4", "space_group": "C2/m", "property": "Bader charges", "method": {"name": "r²SCAN+rVV10, with Bader's analysis of the density", "program": "our DFT code", "known_error": "In our tests on over 100 crystals, our DFT code's and VASP's mean charges of an element differed by 0.01 e in the median, and by about 0.3 e at most, in perchlorates, where our DFT code's match a calculation with all the electrons."}, "notes": ["Sites are numbered by element in the order of the structure's list, and are given only where an element's atoms differ by 0.05 e or more.", "A Bader charge is not an oxidation state: in a salt it's usually smaller, and in an alloy it also counts how the atoms share the space.", "Our own script averages the atoms' charges, and gives any maximum of the density on a bond between two like atoms of a non-metal or metalloid to those atoms.", "Electrons between the atoms, as in an electride, count as an atom's unless the density has a maximum there.", "The remaining notes are on the crystal's structure and ground state.", "Without a U, r²SCAN+rVV10 can turn an insulating oxide or halide with moments into a metal.", "r²SCAN+rVV10 can give a metal moments that are too large, or that the real one lacks, and can choose the wrong order."], "values": {"mean_charges_e": {"Tc": 2.15, "O": -0.88, "Cl": -0.42}, "charges_of_unlike_sites_e": {"O1": -0.84, "O2": -0.9, "Cl1": -0.46, "Cl2": -0.37}, "mean_basin_volumes_Å3": {"Tc": 10.7, "O": 13.3, "Cl": 29.5}}, "structure": {"cell": {"a": 15.019, "b": 3.696, "c": 6.659, "beta": 99.85}, "sites": [["Tc", "4i", 0.0519, 0, 0.2683], ["O", "2a", 0, 0, 0], ["O", "4i", 0.4503, 0, 0.7195], ["Cl", "4i", 0.1008, 0, 0.6386], ["Cl", "4i", 0.1979, 0, 0.2213]], "relaxed_in": "r²SCAN+rVV10", "starting_structure": "a guess, made by putting other elements into another crystal's structure, and relaxing or resizing it with learned potentials"}, "ground_state": {"method": "r²SCAN+rVV10", "program": "our DFT code", "energy_above_hull_meV_per_atom": 0, "magnetic_order": "antiferromagnetic"}, "run_times": {"this_property": ["Our DFT code, r²SCAN+rVV10 single point with Bader charges (9 atoms, 560 k-points, spin-polarised): 85 s on 16 vCPUs (Intel Xeon)."]}}